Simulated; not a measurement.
{"fragment": "Cl", "formula": "Cl", "covered_by": "O*, about 10.4 a nm²", "face": "NiSi₂(111)", "about": "Part of a network of reactions for the thermal atomic layer deposition of NiSi2 on itself. The slab was cut from the crystal at rev-vdW-DF2's lattice (a = 5.437 Å), and is 10.9 Å thick, with its lowest 50% of atoms held and Si outermost. In rev-vdW-DF2 it had the lowest surface energy of 18 endings of 9 low-index faces that aren't polar, each in its smallest cell, at chemical potentials midway between those of the film's equilibria with its two neighbouring solids. In rev-vdW-DF2's tests of this slab with Cl, CO and an adatom, a finer k-mesh than the energies' moved an energy of adsorption by up to 0.02 eV (2.5%), a wider cell (where the site was the same) by 0.009 eV (1.1%), and more held layers by 0.01 eV (1.2%), where the percentages are of those energies' mean size.", "method": "Plane-wave PAW DFT. rev-vdW-DF2 made the structures and vibrations, from starts that learned potentials proposed, and r²SCAN+rVV10, optB88-vdW and RPBE are single points on those structures. optB88-vdW is close kin to rev-vdW-DF2, so their agreement shows little. RPBE has no dispersion, so it binds large fragments too weakly, to the slab and to each other. A star marks what is adsorbed. Energies are electronic, with no zero-point energy unless they say so. PET-MAD ran with D3 dispersion.", "no_result": "In DFT no start left it on the surface with the layer and the slab whole, and with no bond to a spectator that would count here as another species. That doesn't show that it can't bind.", "run_times": ["a search for a fragment's layers with the learned potential PET-MAD (126 atoms): 10,019 s on 16 vCPUs (AMD EPYC).", "anneals by molecular dynamics, and relaxations with a learned potential, and not DFT (120 atoms): 49 s on one shared H100.", "relaxations with a learned potential, and not DFT, 2 runs (120 to 121 atoms): 1 to 3 s each on one shared H100.", "rev-vdW-DF2 relaxation of a slab, 4 runs (120 to 121 atoms): 89 to 208 s each on 16 vCPUs (AMD EPYC, Intel Xeon).", "rev-vdW-DF2 single point on a slab, with a search for lower electronic states, 3 runs (120 atoms): 34 to 464 s each on 16 vCPUs (AMD EPYC).", "a search for a fragment's poses with the learned potential PET-MAD (109 atoms): 105 s on 16 vCPUs (AMD EPYC).", "a search for a fragment's poses among spectators with the learned potential PET-MAD (121 atoms): 2,274 s on 16 vCPUs (Intel Xeon).", "r²SCAN+rVV10 single point on a slab, with a search for lower electronic states (120 atoms): 518 s on 16 vCPUs (Intel Xeon).", "optB88-vdW single point on a slab, with a search for lower electronic states (120 atoms): 55 s on 16 vCPUs (AMD EPYC).", "RPBE single point on a slab, with a search for lower electronic states (120 atoms): 54 s on 16 vCPUs (AMD EPYC)."]}